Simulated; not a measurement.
{"series": "Pairs of a vacancy of O with a defect on a site of Zr in polar Hf0.5Zr0.5O2 with its cations ordered, at the charge -1", "what_changes": "the partner", "about": "These values are gathered from the members' own records, and the series may have further members that aren't given here. A pair of members is compared in the methods that have both. The methods disagree on it if two put it in opposite orders, each by more than any stated margin, and it's otherwise too close to tell if one is within that margin. Signs are counted likewise. A percentage is null where the mean size is within the margin. Agreement between methods doesn't show that they're right.", "quantities": [{"quantity": "the relaxation volume with the Fermi level tied to the valence band's edge, in Å³", "methods_and_checks": ["Plane-wave PAW DFT, from supercells' stresses, with each method on its own lattice. Against measurements, and as a share of their mean size, HSE06 missed the volumes of 12 dopants in Si, Ge, GaAs and diamond by 20% on average, the pressure shifts of 16 levels in Si, Ge, GaAs and InP by 19%, and the traceless dipoles of 6 defects in Si and diamond by 26%, with every clear sign right. Most of those levels' shifts are largely the band's own. No other host was checked, and so no oxide or nitride."], "members": [{"member": "Al on a site of Zr", "HSE06": -6.2, "DD-r²SCAN": -6.4, "r²SCAN": -6.5}, {"member": "La on a site of Zr", "HSE06": 9.4, "DD-r²SCAN": 9.4, "r²SCAN": 9.2}], "agreement": {"margin": 0.7, "all methods": {"on_each_member's_sign": {"agree": 2, "disagree": 0}, "on_each_pair's_order": {"agree": 1, "disagree": 0}}, "DD-r²SCAN against HSE06": {"on_each_member's_sign": {"agree": 2, "disagree": 0}, "on_each_pair's_order": {"agree": 1, "disagree": 0}, "mean_difference": -0.1, "mean_absolute_difference_as_percent_of_the_mean_size": 1.3, "mean_absolute_difference_in_changes_between_members_as_percent_of_their_mean_size": 1.3}, "r²SCAN against HSE06": {"on_each_member's_sign": {"agree": 2, "disagree": 0}, "on_each_pair's_order": {"agree": 1, "disagree": 0}, "mean_difference": -0.25, "mean_absolute_difference_as_percent_of_the_mean_size": 3.2, "mean_absolute_difference_in_changes_between_members_as_percent_of_their_mean_size": 0.6}}}]}